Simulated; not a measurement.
{"formula": "RbCu2Sc3Te6", "space_group": "C2/m", "property": "orbital make-up of the electronic states", "method": {"name": "r²SCAN+rVV10, with Löwdin's projections of the states", "program": "our DFT code", "known_error": "In our tests on 61 crystals, our DFT code and VASP agreed within 0.05 eV on a centre and 1 point on a share nine times in ten, but another choice of orbitals often changes a share by 10 to 60% of itself, and typically moves a centre by 0.1 eV, or by 0.3 for an early metal's d and 0.7 for a metal's p."}, "notes": ["Our DFT code projects the states on free atoms' orbitals, made orthogonal by Löwdin's method, and our own script averages over energy, so counts and shares are approximate.", "A shell's centre is the mean energy of the middle 80% of its filled states, over all its element's atoms, and its marks are the means around their 10% and 90% points. Its count includes its share of the bonds, so a formally empty shell has one too.", "Energies are from the valence-band top, and states are counted down to −12 eV, or −17 for Rb 4p, Sc 3d, Te 5s and Te 5p. A shell may have gaps between its marks, so its centre is a mean and needn't be a level. Weight in a distant band can pull a mark far out, and the centre too.", "The shares of the highest filled and the lowest empty state are means over any states that are degenerate with them. Those within 0.3 eV can differ, since a flatter band nearby can outweigh that state.", "The rest of the states lies in shells that aren't named, such as most elements' outer s, or in no orbital, as between the atoms. Most metals' empty p shells aren't projected on, so their neighbours' counts and shares take in part of that weight.", "The d shell of Sc is wide enough to take in part of the neighbours' states, so its weight in the filled states can be too high.", "These states are calculated without spin–orbit coupling, which would split Rb 4p and Te 5p, and could mix or swap the make-up of the band edges.", "The remaining notes are on the crystal's structure and ground state.", "r²SCAN+rVV10 puts Cu's and Ag's filled d levels too high, so such a compound's gap is typically 0.6 to 1.1 eV too narrow, and can close.", "With spin–orbit coupling a gap in r²SCAN+rVV10 is usually too narrow, so it needn't be nearer the real one than the gap without."], "values": {"filled_shells": {"Rb 4p": {"electrons_per_atom": 6.0, "centre_eV": -12.34, "lower_mark_eV": -12.6, "upper_mark_eV": -12.1}, "Cu 3d": {"electrons_per_atom": 9.8, "centre_eV": -2.8, "lower_mark_eV": -4.0, "upper_mark_eV": -1.5}, "Sc 3d": {"electrons_per_atom": 1.7, "centre_eV": -2.81, "lower_mark_eV": null, "upper_mark_eV": -1.3}, "Te 5s": {"electrons_per_atom": 1.8, "centre_eV": -11.45, "lower_mark_eV": -12.1, "upper_mark_eV": -9.5}, "Te 5p": {"electrons_per_atom": 4.7, "centre_eV": -3.01, "lower_mark_eV": -4.8, "upper_mark_eV": -1.3}}, "shares_within_0.3_eV_of_the_valence_band_top_percent": {"Te 5p": 75, "Cu 3d": 16, "Sc 3d": 7, "the rest": 2}, "shares_within_0.3_eV_of_the_conduction_band_bottom_percent": {"Sc 3d": 80, "Te 5p": 8, "Cu 3d": 2, "Te 5s": 1, "the rest": 9}, "shares_of_the_highest_filled_state_percent": {"Te 5p": 83, "Cu 3d": 16, "the rest": 1}, "shares_of_the_lowest_empty_state_percent": {"Sc 3d": 79, "Te 5p": 7, "Cu 3d": 3, "Te 5s": 1, "the rest": 11}}, "structure": {"cell": {"a": 17.707, "b": 4.131, "c": 10.283, "beta": 113.95}, "sites": [["Rb", "2a", 0, 0, 0], ["Cu", "4i", 0.2726, 0, 0.0824], ["Sc", "2c", 0, 0, 0.5], ["Sc", "4i", 0.2873, 0, 0.364], ["Te", "4i", 0.1396, 0, 0.422], ["Te", "4i", 0.3019, 0, 0.8553], ["Te", "4i", 0.4259, 0, 0.2837]], "relaxed_in": "r²SCAN+rVV10", "starting_structure": "a guess, made by putting other elements into another crystal's structure, and relaxing or resizing it with learned potentials"}, "ground_state": {"method": "r²SCAN+rVV10", "program": "our DFT code", "energy_above_hull_meV_per_atom": 0, "magnetic_order": "none"}, "notes_on_the_results": {"notes": ["Part of Sc 3d lies far down, among the s bands, which pull its lower mark down to −7.4 eV, so that isn't given as a value.", "The highest energy at which Rb 4p holds most of the states is −12.18 eV, with no empty range between that and the next filled states."]}, "run_times": {"this_property": ["Our DFT code, r²SCAN+rVV10 single point with density of states (12 atoms, 147 k-points, 1,176-point k-mesh for the density of states): 95 s on 16 vCPUs (Intel Xeon)."]}}